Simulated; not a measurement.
{"material": "P6₃mc CdSe(10-10) on R-3c Al₂O₃(0001)", "family": "junctions of semiconductors and insulators", "design": {"substrate": "Al2O3", "film": "CdSe", "fit": 1}, "method": "One abrupt interface between two stoichiometric slabs in vacuum, at 0 K, with the film strained to the substrate. Indices are on the axes of each space group's standard setting. Each crystal was relaxed beforehand in r²SCAN+rVV10 in VASP. The learned potential PET-MAD ranked its faces and endings, and with D3 chose the arrangement, and but for magnetic metals and some other magnets set the film's thinning and inner displacements and each slab's far face, which DFT holds as they are. r²SCAN+rVV10 in our DFT code (PAW, 480 eV, dipole correction) relaxed up to 6 Å on each side of the interface, and the same atoms of each slab alone, for up to three pairs of endings. The values are those of the pair with the highest work of separation less the cost of its two cuts, which is the potential's less what the bare slabs gain in DFT. Band edges are those of the unstrained bulk crystals in HSE06, plus any spin–orbit shift from r²SCAN in VASP, lined up by the atoms' potentials in each slab's middle, and followed to the interface along any field there.", "check_against_measurements": {"summary": "The valence offsets were compared with published measurements on 103 pairs, whatever face was measured, and the conduction offsets on 40, many of them derived from measured gaps. They were 0.91 and 0.93 eV off (root mean square). Half of the valence offsets were within 0.38 eV, but 19 missed by over 1 eV, and the worst by 3.9 eV. Sorted afterwards, those with a face that is said to be made neutral by a partly filled plane, or with a warning of a field, did no better than predicting no change, and those with a gap of over 6 eV were about 1.2 eV off. The work and the dipole are unchecked. About a fifth of the library was added after this comparison: most of its magnets, ordered alloys and semimetals, every crystal of over 24 atoms, and those with Pr, Nd or a noble gas.", "properties": {"valence offset": {"bar": "missed, with a mean error in a change of 0.92 eV, against a bar of 0.35 and 1.76 for predicting no change", "least_change_taken_as_resolved": "0.95 eV"}, "conduction offset": {"bar": "missed, with a mean error in a change of 0.70 eV, against a bar of 0.35 and 1.42 for predicting no change", "least_change_taken_as_resolved": "0.95 eV"}}}, "known_limit": "Our DFT code often warns that a k-mesh, which is shifted off Γ, lacks the crystal's symmetry. For 107 bulk crystals with that warning, the HSE06 gaps were within 0.1 eV of VASP's. Its effect on the slabs is untested.", "warnings": ["Nothing tests how far the two crystals would react in time, or whether this interface could be grown. Other faces, endings or oxygen contents can give very different values."], "caution": "Some of these results are doubtful; see the notes after them.", "substrate": {"formula": "Al2O3", "space_group": "R-3c", "lattice_lengths_A": [4.749, 4.749, 12.952], "face": "(0001)", "cells_in_the_ending": 1, "outer_planes_before_relaxing": "Al, O₃ at 0.8 Å, Al at 1.7 Å, Al at 2.2 Å", "on_the_relaxed_bare_face": "each element's outermost atom lies at a depth of 0.0 Å for Al and 0.2 Å for O", "hse06_gap_eV": 8.2, "r2scan_rvv10_gap_without_spin_orbit_coupling_eV": 7.18, "spin_orbit_coupling_included": false, "bare_ionisation_energy_eV": 7.6, "bare_electron_affinity_eV": -0.59}, "film": {"formula": "CdSe", "space_group": "P6_3mc", "lattice_lengths_A": [4.328, 4.328, 7.049], "face": "(10-10)", "cells_in_the_ending": 1, "outer_planes_before_relaxing": "CdSe, CdSe at 1.2 Å", "on_the_relaxed_bare_face": "each element's outermost atom lies at a depth of 0.0 Å for Se and 0.9 Å for Cd", "note": "The lattice lengths are the unstrained crystal's, and the bare levels the strained film's.", "hse06_gap_eV": 1.46, "r2scan_rvv10_gap_without_spin_orbit_coupling_eV": 1.08, "spin_orbit_coupling_included": true, "bare_ionisation_energy_eV": 6.21, "bare_electron_affinity_eV": 4.75}, "fit": "2 cells of CdSe(10-10) on 3 of Al₂O₃(0001), with [1-213] along [10-10], in 58.6 Å² and 168 atoms; the film is strained by +1.1% and −5.0% in the plane and +2.3% along its normal", "values": {"valence_offset_eV": 3.19, "conduction_offset_eV": -3.54, "work_of_separation_J_per_m2": 0.93, "shortest_distance_across_A": 2.31, "interface_dipole_eV": 1.8, "alignment": "straddling (type I), with the lower conduction edge in CdSe and the higher valence edge in CdSe"}, "standard_errors": {}, "definitions": {"valence_offset_eV": "The film's valence edge less the substrate's.", "conduction_offset_eV": "The film's conduction edge less the substrate's.", "work_of_separation_J_per_m2": "The energy to part the interface into two relaxed slabs, with the film still strained.", "shortest_distance_across_A": "The shortest distance between an atom of the substrate and one of the film.", "interface_dipole_eV": "How far joining raises the film's levels against the substrate's, from where a common vacuum level puts them."}, "search": ["the learned potential PET-MAD, with D3's dispersion, relaxed 32 placings, and has a work of separation of 0.93 J/m² for this one", "Al₂O₃ ends, before relaxing and in one cell of its face, in Al, O₃ at 0.8 Å, Al at 1.7 Å, Al at 2.2 Å", "CdSe ends, before relaxing and in one cell of its face, in CdSe, CdSe at 1.2 Å"], "other_endings": [], "bonding": "shortest distance across 2.31 Å (Cd–O, the film's atom first); contacts within 1.17 times their covalent radii and 0.7 Å of both atoms' shortest: Cd–O 3.4 per nm² at 2.31–2.40 Å, Se–Al 3.4 per nm² at 2.38–2.39 Å, Cd–Al 1.7 per nm² at 3.02 Å", "structure": {"cell_A": [[0.0, 8.226, 0.0], [-7.124, -4.113, 0.0], [0.0, 0.0, 51.84]], "symbols": "Al O O O Al Al O O O Al Al O O O Al Al O O O Al Al O O O Al Al O O O Al Al O O O Al Al O O O Al Al O O O Al Al O O O Al Al O O O Al Al O O O Al Al O O O Al Al O O O Al Al O O O Al Al O O O Al Al O O O Al Al O O O Al Al O O O Al Al O O O Al Al O O O Al Al O O O Al Al O O O Al Al O O O Al Cd Se Cd Se Cd Se Cd Se Cd Se Cd Se Cd Se Cd Se Cd Se Cd Se Cd Se Cd Se Cd Se Cd Se Cd Se Cd Se Cd Se Cd Se Cd Se Cd Se Cd Se Cd Se Cd Se Cd Se", "substrate_atoms": 120, "positions_from_the_learned_potential_A": [[-4.75, 2.74, 6.78], [-3.95, 1.27, 6.98], [-3.87, 4.17, 6.98], [-1.68, 2.78, 6.98], [-2.37, 1.37, 7.86], [-7.12, 4.11, 8.12], [-3.11, 0.09, 9.12], [-0.9, 1.37, 9.12], [-3.11, 2.65, 9.12], [-4.75, 2.74, 10.0], [-2.37, 1.37, 10.45], [-4.02, 4.0, 11.3], [-6.2, 2.74, 11.3], [-4.02, 1.48, 11.3], [-2.37, 4.11, 12.14], [-4.75, 2.74, 12.62], [-3.1, 2.85, 13.46], [-5.67, 4.11, 13.46], [-0.73, 1.26, 13.46], [-2.37, 1.37, 14.3], [-4.75, 0.0, 14.78], [-1.65, 2.63, 15.62], [-3.83, 1.37, 15.62], [-1.65, 0.11, 15.62], [-4.75, 2.74, 16.46], [-2.37, 1.37, 16.94], [-5.48, 1.48, 17.78], [-3.29, 2.74, 17.78], [-5.48, 4.0, 17.78], [-2.34, 4.11, 18.61], [-4.76, 2.74, 18.98], [-4.02, 1.38, 20.05], [-3.94, 4.02, 20.03], [-1.65, 2.83, 19.92], [-2.31, 1.38, 20.98], [-4.72, -0.01, 21.27], [-3.1, 0.08, 22.12], [-0.83, 1.39, 22.23], [-3.03, 2.69, 22.1], [-4.68, 2.79, 21.55], [-7.12, -1.37, 6.78], [-6.32, -2.84, 6.98], [-6.25, 0.06, 6.98], [-4.05, -1.33, 6.98], [-4.75, 5.48, 7.86], [-2.37, 4.11, 8.12], [-5.49, 4.2, 9.12], [-3.27, 5.48, 9.12], [-5.49, -1.46, 9.12], [-7.12, -1.37, 10.0], [-4.75, -2.74, 10.45], [-6.4, -0.11, 11.3], [-1.45, 2.74, 11.3], [-6.4, -2.63, 11.3], [-4.75, -0.0, 12.14], [-7.12, -1.37, 12.62], [-5.48, -1.26, 13.46], [-0.92, 4.11, 13.46], [-3.1, 5.37, 13.46], [-4.75, 5.48, 14.3], [-7.12, 4.11, 14.78], [-4.02, -1.48, 15.62], [-6.2, -2.74, 15.62], [-4.02, 4.22, 15.62], [-0.0, 2.74, 16.46], [-4.75, 5.48, 16.94], [-0.73, 1.48, 17.78], [-5.67, -1.37, 17.78], [-0.73, 4.0, 17.78], [-4.77, -0.03, 18.63], [-7.12, -1.36, 19.12], [-6.4, -2.84, 19.97], [-6.19, 0.03, 19.92], [-4.02, -1.23, 19.94], [-4.79, -2.71, 21.01], [-0.02, 0.02, 21.32], [-5.55, 4.18, 22.1], [-3.25, 5.42, 21.98], [-5.45, -1.39, 22.1], [-7.07, -1.25, 22.68], [-2.37, -1.37, 6.78], [-1.57, 5.38, 6.98], [-1.5, 0.06, 6.98], [-6.43, 2.78, 6.98], [-7.12, 1.37, 7.86], [-4.75, -0.0, 8.12], [-0.74, 4.2, 9.12], [-5.65, 1.37, 9.12], [-0.74, 6.76, 9.12], [-2.37, 6.85, 10.0], [-0.0, 5.48, 10.45], [-1.65, -0.11, 11.3], [-3.83, -1.37, 11.3], [-1.65, 5.6, 11.3], [-0.0, 8.23, 12.14], [-2.37, 6.85, 12.62], [-0.73, 6.97, 13.46], [-3.29, -0.0, 13.46], [-5.48, 1.26, 13.46], [-0.0, 5.48, 14.3], [-2.37, 4.11, 14.78], [-6.4, 2.63, 15.62], [-1.45, 5.48, 15.62], [-6.4, 0.11, 15.62], [-2.37, 6.85, 16.46], [-7.12, 1.37, 16.94], [-3.1, 5.6, 17.78], [-0.92, 6.85, 17.78], [-3.1, -0.11, 17.78], [-0.01, 0.03, 18.65], [-2.38, -1.36, 19.12], [-1.65, 5.37, 19.9], [-1.45, 0.01, 19.98], [-6.33, 2.81, 20.01], [-0.02, 5.47, 20.93], [-2.33, 4.11, 21.22], [-0.76, 4.21, 21.99], [-5.59, 1.38, 22.09], [-0.74, 6.8, 22.16], [-2.44, 6.75, 22.67], [-4.11, 4.75, 44.14], [-5.29, 2.72, 45.06], [-0.29, 7.27, 43.6], [-1.64, 4.92, 43.41], [-2.09, 4.13, 40.92], [-3.41, 1.85, 41.06], [-5.63, 2.12, 39.67], [-6.95, -0.17, 39.62], [-3.85, 5.21, 37.14], [-5.17, 2.92, 37.19], [-0.29, 7.27, 35.83], [-1.61, 4.97, 35.78], [-2.07, 4.18, 33.3], [-3.39, 1.89, 33.35], [-5.63, 2.12, 32.0], [-6.95, -0.17, 31.95], [-3.85, 5.21, 29.47], [-5.17, 2.92, 29.52], [-0.23, 7.37, 28.06], [-1.54, 5.06, 28.25], [-2.28, 4.23, 25.89], [-3.9, 2.21, 25.65], [-6.34, 2.04, 24.16], [-7.02, -0.43, 24.9], [-0.55, 2.69, 44.14], [-1.73, 0.66, 45.06], [-3.85, 1.1, 43.6], [-5.2, -1.24, 43.41], [-5.65, -2.04, 40.92], [-6.98, 3.91, 41.06], [-2.07, 0.07, 39.67], [-3.39, 6.0, 39.62], [-0.28, 3.15, 37.14], [-1.61, 0.86, 37.19], [-3.85, 1.1, 35.83], [-5.17, -1.19, 35.78], [-5.63, -1.99, 33.3], [-6.95, 3.95, 33.35], [-2.07, 0.07, 32.0], [-3.39, 6.0, 31.95], [-0.28, 3.15, 29.47], [-1.61, 0.86, 29.52], [-3.82, 1.12, 28.11], [-5.13, -1.18, 28.19], [-5.25, -2.21, 25.74], [-7.04, 4.15, 25.55], [-2.1, 1.1, 24.22], [-2.84, -1.57, 25.02]], "relaxed_positions_A": [[-4.75, 2.74, 6.78], [-3.95, 1.27, 6.98], [-3.87, 4.17, 6.98], [-1.68, 2.78, 6.98], [-2.37, 1.37, 7.86], [-7.12, 4.11, 8.12], [-3.11, 0.09, 9.12], [-0.9, 1.37, 9.12], [-3.11, 2.65, 9.12], [-4.75, 2.74, 10.0], [-2.37, 1.37, 10.45], [-4.02, 4.0, 11.3], [-6.2, 2.74, 11.3], [-4.02, 1.48, 11.3], [-2.37, 4.11, 12.14], [-4.75, 2.74, 12.62], [-3.1, 2.85, 13.46], [-5.67, 4.11, 13.46], [-0.73, 1.26, 13.46], [-2.37, 1.37, 14.3], [-4.75, 0.0, 14.78], [-1.65, 2.63, 15.62], [-3.83, 1.37, 15.62], [-1.65, 0.11, 15.62], [-4.75, 2.74, 16.46], [-2.37, 1.37, 16.94], [-5.48, 1.48, 17.78], [-3.29, 2.74, 17.78], [-5.48, 4.0, 17.78], [-2.35, 4.11, 18.62], [-4.76, 2.74, 18.98], [-4.02, 1.37, 20.05], [-3.93, 4.02, 20.02], [-1.65, 2.83, 19.92], [-2.31, 1.38, 20.98], [-4.72, -0.01, 21.27], [-3.1, 0.07, 22.12], [-0.83, 1.38, 22.22], [-3.04, 2.69, 22.1], [-4.68, 2.79, 21.56], [-7.12, -1.37, 6.78], [-6.32, -2.84, 6.98], [-6.25, 0.06, 6.98], [-4.05, -1.33, 6.98], [-4.75, 5.48, 7.86], [-2.37, 4.11, 8.12], [-5.49, 4.2, 9.12], [-3.27, 5.48, 9.12], [-5.49, -1.46, 9.12], [-7.12, -1.37, 10.0], [-4.75, -2.74, 10.45], [-6.4, -0.11, 11.3], [-1.45, 2.74, 11.3], [-6.4, -2.63, 11.3], [-4.75, 0.0, 12.14], [-7.12, -1.37, 12.62], [-5.48, -1.26, 13.46], [-0.92, 4.11, 13.46], [-3.1, 5.37, 13.46], [-4.75, 5.48, 14.3], [-7.12, 4.11, 14.78], [-4.02, -1.48, 15.62], [-6.2, -2.74, 15.62], [-4.02, 4.22, 15.62], [0.0, 2.74, 16.46], [-4.75, 5.48, 16.94], [-0.73, 1.48, 17.78], [-5.67, -1.37, 17.78], [-0.73, 4.0, 17.78], [-4.76, -0.03, 18.64], [-7.12, -1.36, 19.12], [-6.4, -2.84, 19.96], [-6.19, 0.03, 19.92], [-4.02, -1.24, 19.94], [-4.79, -2.71, 21.01], [-0.02, 0.02, 21.32], [-5.55, 4.18, 22.1], [-3.24, 5.42, 21.98], [-5.46, -1.39, 22.1], [-7.07, -1.26, 22.69], [-2.37, -1.37, 6.78], [-1.57, 5.38, 6.98], [-1.5, 0.06, 6.98], [-6.43, 2.78, 6.98], [-7.12, 1.37, 7.86], [-4.75, -0.0, 8.12], [-0.74, 4.2, 9.12], [-5.65, 1.37, 9.12], [-0.74, 6.76, 9.12], [-2.37, 6.85, 10.0], [-0.0, 5.48, 10.45], [-1.65, -0.11, 11.3], [-3.83, -1.37, 11.3], [-1.65, 5.6, 11.3], [0.0, 8.23, 12.14], [-2.37, 6.85, 12.62], [-0.73, 6.97, 13.46], [-3.29, 0.0, 13.46], [-5.48, 1.26, 13.46], [0.0, 5.48, 14.3], [-2.37, 4.11, 14.78], [-6.4, 2.63, 15.62], [-1.45, 5.48, 15.62], [-6.4, 0.11, 15.62], [-2.37, 6.85, 16.46], [-7.12, 1.37, 16.94], [-3.1, 5.6, 17.78], [-0.92, 6.85, 17.78], [-3.1, -0.11, 17.78], [-0.01, 0.03, 18.65], [-2.38, -1.37, 19.12], [-1.64, 5.37, 19.9], [-1.45, 0.01, 19.98], [-6.33, 2.81, 20.0], [-0.02, 5.47, 20.93], [-2.33, 4.11, 21.23], [-0.76, 4.21, 22.0], [-5.59, 1.38, 22.1], [-0.74, 6.8, 22.15], [-2.44, 6.75, 22.67], [-4.11, 4.76, 44.16], [-5.29, 2.73, 45.08], [-0.29, 7.28, 43.62], [-1.64, 4.94, 43.43], [-2.09, 4.14, 40.94], [-3.41, 1.86, 41.08], [-5.63, 2.13, 39.69], [-6.95, -0.16, 39.64], [-3.85, 5.22, 37.16], [-5.17, 2.93, 37.21], [-0.29, 7.28, 35.85], [-1.61, 4.98, 35.8], [-2.07, 4.19, 33.32], [-3.39, 1.9, 33.37], [-5.63, 2.13, 32.02], [-6.95, -0.16, 31.97], [-3.85, 5.22, 29.49], [-5.17, 2.93, 29.54], [-0.23, 7.39, 28.06], [-1.54, 5.08, 28.27], [-2.3, 4.21, 25.93], [-3.92, 2.2, 25.67], [-6.36, 2.04, 24.17], [-7.03, -0.42, 24.92], [-0.55, 2.7, 44.16], [-1.72, 0.67, 45.08], [-3.85, 1.11, 43.62], [-5.2, -1.23, 43.43], [-5.65, -2.03, 40.94], [-6.97, 3.92, 41.08], [-2.07, 0.08, 39.69], [-3.39, 6.01, 39.64], [-0.28, 3.16, 37.16], [-1.61, 0.87, 37.21], [-3.85, 1.11, 35.85], [-5.17, -1.18, 35.8], [-5.63, -1.98, 33.32], [-6.95, 3.96, 33.37], [-2.07, 0.08, 32.02], [-3.39, 6.01, 31.97], [-0.28, 3.16, 29.49], [-1.61, 0.87, 29.54], [-3.83, 1.12, 28.14], [-5.14, -1.17, 28.2], [-5.24, -2.19, 25.75], [-7.05, 4.17, 25.54], [-2.12, 1.1, 24.22], [-2.82, -1.57, 25.03]], "largest_force_eV_per_A": 0.044}, "notes_on_the_results": {"warnings": ["The joined cell has rearranged, moving an atom of Al in Al₂O₃ by 1.4 Å, and another search could end elsewhere."]}, "run_times": ["structure search with the learned potential PET-MAD and D3 (168 atoms): 541 s on 16 vCPUs (AMD EPYC).", "r²SCAN+rVV10 potentials and edges of a bulk crystal in our DFT code, 2 runs (4 to 10 atoms): 6 to 8 s each on 16 vCPUs (AMD EPYC).", "HSE06 band edges of a bulk crystal in our DFT code, 2 runs (4 to 10 atoms): 20 to 26 s each on 16 vCPUs (Intel Xeon).", "r²SCAN+rVV10 relaxation of a slab in our DFT code, 3 runs (48 to 168 atoms): 26 to 157 s each on 16 vCPUs (AMD EPYC).", "r²SCAN+rVV10 single point of a slab in our DFT code, 3 runs (48 to 168 atoms): 57 to 289 s each on 16 vCPUs (AMD EPYC)."]}